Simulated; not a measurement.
{"formula": "ZrNi2Pt", "space_group": "Cmcm", "property": "plasma frequency and Fermi velocity", "method": {"name": "r²SCAN", "program": "The DFT code and BoltzTraP2 26.3.1", "known_error": "In our tests on 28 metals, its plasma frequencies missed the measured ones by 13% in the median and were mostly too high, most of all in the magnets Fe and FeSn, at 1.7 and 2.6 times the measured."}, "notes": ["BoltzTraP2 interpolated the bands from 812 irreducible k-points. The sums over the Fermi surface are at 300 K, without spin–orbit coupling. The plasma frequency is Drude's, unscreened. All electrons are taken to have one mean free path λ, which isn't calculated. Correlations that make electrons heavier are left out."], "values": {"plasma_frequency_eV": 2.46, "rms_fermi_velocity_1e5_m_per_s": 3.16, "resistivity_times_mean_free_path_1e-16_ohm_m2": 35.0, "lowest_plasma_frequency_eV": 2.11, "highest_plasma_frequency_eV": 2.86, "resistivity_times_mean_free_path_along_best_axis_1e-16_ohm_m2": 20.5, "resistivity_times_mean_free_path_along_worst_axis_1e-16_ohm_m2": 60.2}, "structure": {"cell": {"a": 5.49, "b": 9.282, "c": 4.412}, "sites": [["Zr", "4c", 0, 0.1607, 0.25], ["Ni", "8g", 0.2388, 0.4212, 0.25], ["Pt", "4c", 0, 0.6594, 0.25]], "relaxed_in": "r²SCAN", "starting_structure": "a guess, made by putting other elements into another crystal's structure, and relaxing or resizing it with learned potentials"}, "ground_state": {"method": "r²SCAN", "program": "dft", "energy_above_hull_meV_per_atom": 0, "magnetic_order": "none"}, "notes_on_the_results": {"notes": ["The plasma frequency is 2.86 eV along c, 2.34 along b and 2.11 along a, with a root mean square of 2.46. On their own k-mesh, these sums have 0.33 states per eV and atom at the Fermi level.", "The resistivity times λ is 20.5 × 10⁻¹⁶ Ω m² along c, 49.1 along b and 60.2 along a, with a harmonic mean of 35.0."]}, "run_times": {"this_property": ["r²SCAN single point with band energies (8 atoms, 360 k-points, bands at 120 k-points): 19 s on 4 vCPUs (AMD EPYC).", "r²SCAN single point with band energies, 4 runs (8 atoms, 360 k-points): from 10 s (bands at 320 k-points) to 21 s (bands at 812 k-points) on 16 vCPUs (AMD EPYC), summing to 56 s.", "BoltzTraP2, band interpolation and Boltzmann transport, 3 runs (8 atoms): from 5 s (8 bands, 120 irreducible k-points) to 8 s (7 bands, 812 irreducible k-points) on 4 vCPUs (Intel Xeon), summing to 18 s.", "Together these used 17 vCPU-minutes."]}}